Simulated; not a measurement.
{"property": "nucleation of a metal on a surface: a small cluster, flat against heaped", "metal": "Re", "atoms": 2, "substrate": "bare θ-TaN(0001), ending in Ta", "series": ["Re clusters on bare θ-TaN(0001), ending in Ta, by the number of atoms", "Clusters of 2 atoms on bare θ-TaN(0001), ending in Ta, by the metal", "Clusters of 2 Re atoms, by the substrate"], "slab": "The slab was cut from the bulk crystal, with 7 atomic layers, and Ta outermost on both sides. The lowest 3 are held at the bulk's places. Its cell has 84 atoms. θ-TaN has the structure of WC, and isn't the usual hexagonal phase, ε. Barrier films are mostly cubic or amorphous.", "method": "Plane-wave PAW DFT, with a dipole correction, a 3×3 k-mesh and 0.15 eV of Gaussian smearing, from which the energies are extrapolated to none. PBEsol (cutoff 510 eV) chose the structures. r²SCAN+rVV10 (510 eV) and RPBE (510 eV) relaxed those again wherever they give a value, with no wider search. All are on r²SCAN+rVV10's lattice. In the DFT code each final energy had a search for lower electronic states with collinear spins, which doesn't try every magnetic order. There is no spin–orbit, zero-point or thermal term, and no vibrations were calculated. The free atom is in each method's lowest state, which needn't be the real atom's.", "search": "The learned potentials PET-MAD-S v1.6.0 and PET-OMat-S v1.0.0 (with D3) and a third one relaxed 350 random, grown and altered starts, and any that split or came within 4.3 Å of its periodic image was dropped. PBEsol at 450 eV on a 2×2 k-mesh shifted off Γ began to relax 8 of their low structures, and went on with 4, of which 2 had the full settings. A potential also chose some of the relaxations' steps, but every structure here ends on DFT's own forces (at most 0.06 eV/Å, or 0.08 in the other relaxed methods).", "definitions": "A cluster is heaped if an atom sits on top of others, or stands over 1.2 Å above one and clearly further from the slab, so an upright one counts. Any other is called flat, and can be tilted, puckered or even three-dimensional. Either may be a saddle. One under which a bond of the slab has parted counts apart, as reacted. Reactions, alloying and defects weren't searched for. But for their difference, the energies are of the lower of flat and heaped, and a positive binding is a gain.", "known_errors": "This method missed our own marks against measurements. In r²SCAN+rVV10, dimers' binding on metals had a median error of 47% (0.09 eV; always guessing the measured median gives 34%), too strong in 6 of 14, with the right sign in 10 of 11 changes over 0.1 eV. Lone atoms' binding, nearly all on metals, had a median error of 26% (0.53 eV; always guessing the measured median gives 15%), too strong in 21 of 26, with the right sign in 48 of 62 changes over 0.1 eV. Whether the flat cluster of six is the lower gave the observed wetting in 50 of 59 pairs, and wrongly said 'wets' in 9 and 'does not wet' in 0, while guessing that metals alone are wetted gets 50. No nitride, silica or passivated face was among these. A search of twice the effort from another seed, on 25 random pairs of this sort, ended over 0.1 eV lower for 8 of 129 structures and as much higher for 1 (by at most 1.2 eV, or 11% of that one's binding against free atoms). It found 6 forms that the first hadn't, and missed 3. With a denser mesh (and a metal one layer thicker) or a wider sheet, the binding per atom of 12 clusters of four against free atoms moved by at most 0.09 eV (2%). Heaped less flat moved by at most 0.11 eV (10% of its mean size), but for one case whose new search missed the lowest heap, by 2.0 eV.", "doubts": ["Some of these results are doubtful; see the notes after them."], "energies_eV": {"binding per atom, against lone adatoms": {"PBEsol": -0.03, "r²SCAN+rVV10": -0.04, "RPBE": -0.09}, "binding of the last atom, against a lone adatom": {"PBEsol": -0.06, "r²SCAN+rVV10": -0.09, "RPBE": -0.19}, "energy per atom over the bulk metal": {"PBEsol": 1.19, "r²SCAN+rVV10": 1.06, "RPBE": 0.89}, "binding per atom, against free atoms": {"PBEsol": 7.59, "r²SCAN+rVV10": 6.9, "RPBE": 6.15}}, "agreement_on_the_sign": {"binding per atom, against lone adatoms": "too close to tell, as a value is within 0.04 eV of zero"}, "forms_not_found": {"heaped": "The potentials' search gave no heaped structure, so DFT tried none."}, "structures_in_PBEsol": {"surface_cell_ang": [[10.15, 0.0], [-5.07, 8.79]], "flat": {"shape": "a line", "raised_atoms": 0, "distances_between_neighbours_ang": [2.83], "each_atom's_nearest_in_the_slab_ang": ["Ta 2.51, Ta 2.52, Ta 2.54", "Ta 2.51, Ta 2.52, Ta 2.54"], "heights_over_the_clean_slab's_highest_atom_but_H_ang": [1.88, 1.88], "largest_move_of_a_slab_atom_but_H_ang": 0.04, "bader_charge_e": -1.41, "atoms'_Hirshfeld_moments_muB": [0.0, 0.0], "moment_of_the_cell_muB": 0.0, "work_function_eV": 4.35, "binding_within_the_cluster_lifted_off_and_frozen_eV": 1.61, "binding_of_that_frozen_cluster_to_the_slab_eV": 13.58, "distance_to_its_periodic_image_ang": 7.8, "atoms_from_its_middle_ang": ["Re -1.22 -0.71 0.00", "Re 1.22 0.71 0.00"], "nearest_slab_atoms_ang": ["Ta 0.42 -0.72 -1.90", "Ta 0.40 2.20 -1.86", "Ta -2.10 0.75 -1.85", "Ta -2.12 -2.19 -1.86", "Ta 2.96 0.74 -1.86", "N 1.27 0.76 -3.35", "N -1.29 -0.72 -3.35"]}}, "lone_adatom": {"binding_against_the_free_atom_eV": {"PBEsol": 7.62, "r²SCAN+rVV10": 6.94, "RPBE": 6.25}, "in_PBEsol": {"each_atom's_nearest_in_the_slab_ang": ["Ta 2.50, Ta 2.50, Ta 2.50"], "heights_over_the_clean_slab's_highest_atom_but_H_ang": [1.85], "largest_move_of_a_slab_atom_but_H_ang": 0.03, "bader_charge_e": -0.76, "atoms'_Hirshfeld_moments_muB": [0.0], "moment_of_the_cell_muB": 0.0, "work_function_eV": 4.68}}, "free_atom's_unpaired_electrons": {"PBEsol": 5.0, "r²SCAN+rVV10": 5.0, "RPBE": 5.0}, "bulk_metal_cohesive_energy_eV": {"PBEsol": 8.79, "r²SCAN+rVV10": 7.96, "RPBE": 7.05}, "clean_slab_in_PBEsol": {"work_function_eV": 5.13}, "notes_on_the_results": {"doubts": ["The program questioned the state or energy of the flat cluster in r²SCAN+rVV10 (unconfirmed_state) and the clean slab in r²SCAN+rVV10 (lower_energy_magnetic_state, unconfirmed_state).", "The clean slab is magnetic in r²SCAN+rVV10, which may be an artefact, and the energies there include whatever of that magnetism the metal quenches."]}, "run_times": ["relaxations with a learned potential, and not DFT, 5 runs (85 to 86 atoms): 1 to 10 s each on one shared H100.", "search for a cluster's structures on the learned potential PET-MAD-S v1.6.0, 2 runs (85 to 86 atoms): 224 to 234 s each on 8 vCPUs (AMD EPYC, Intel Xeon).", "search for a cluster's structures on the learned potential PET-OMat-S v1.0.0, 2 runs (85 to 86 atoms): 73 to 469 s each on 8 vCPUs (AMD EPYC, Intel Xeon).", "PBEsol points of a first look at a cluster, in the DFT code, 5 runs (85 to 86 atoms): 277 to 826 s each on 8 vCPUs (AMD EPYC, AMD EPYC 9755, Intel Xeon).", "PBEsol points of a first look at a cluster (first steps chosen on PET-MAD-S v1.6.0, corrected to them), in the DFT code, 2 runs (85 to 86 atoms): 341 to 352 s each on 8 vCPUs (AMD EPYC 9755).", "PBEsol points of a first look at a cluster (first steps chosen on PET-OMat-S v1.0.0, corrected to them), in the DFT code, 4 runs (85 to 86 atoms): 209 to 880 s each on 8 vCPUs (AMD EPYC, AMD EPYC 9755, Intel Xeon).", "PBEsol points that relax a cluster (first steps chosen on PET-MAD-S v1.6.0, corrected to them), in the DFT code, 2 runs (85 to 86 atoms): 135 to 148 s each on 8 vCPUs (AMD EPYC, Intel Xeon).", "PBEsol points that relax a cluster, with the search for lower states, in the DFT code, 2 runs (85 to 86 atoms): 1,301 to 1,710 s each on 16 vCPUs (Intel Xeon).", "PBEsol points that relax a cluster, with the search for lower states (first steps chosen on PET-MAD-S v1.6.0, corrected to them), in the DFT code (86 atoms): 1,819 s on 16 vCPUs (Intel Xeon).", "r²SCAN+rVV10 points that relax a cluster, with the search for lower states, in the DFT code, 2 runs (85 to 86 atoms): 2,502 to 3,262 s each on 16 vCPUs (AMD EPYC).", "RPBE points that relax a cluster, with the search for lower states, in the DFT code, 2 runs (85 to 86 atoms): 632 to 1,362 s each on 16 vCPUs (AMD EPYC, Intel Xeon).", "PBEsol single points of a cluster lifted off its slab, with the search for lower states, in the DFT code (2 atoms): 60 s on 8 vCPUs (Intel Xeon).", "r²SCAN+rVV10 relaxation of a clean slab (84 atoms): 3,767 s on 16 vCPUs (AMD EPYC).", "PBEsol relaxation of a clean slab, 2 runs (84 atoms): 87 to 429 s each on 16 vCPUs (AMD EPYC).", "test of whether clusters break a slab's bonds, on the learned potential PET-MAD-S v1.6.0 (88 atoms): 119 s on 4 vCPUs (Intel Xeon).", "test of whether clusters break a slab's bonds, on the learned potential PET-OMat-S v1.0.0 (88 atoms): 73 s on 4 vCPUs (Intel Xeon).", "drawing of a cluster's random starts, 14 runs (85 to 90 atoms): 2 to 4 s each on 4 vCPUs (AMD EPYC, Intel Xeon).", "RPBE relaxation of a clean slab, 2 runs (84 atoms): 118 to 482 s each on 16 vCPUs (AMD EPYC).", "PBEsol single point of a clean slab, with the search for lower states, in the DFT code (84 atoms): 392 s on 16 vCPUs (AMD EPYC).", "PBEsol states of a free atom in the DFT code (1 atoms): 14 s on 8 vCPUs (AMD EPYC).", "PBEsol relaxation of a bulk metal in the DFT code (2 atoms): 11 s on 8 vCPUs (AMD EPYC).", "r²SCAN+rVV10 single point of a clean slab, with the search for lower states, in the DFT code (84 atoms): 2,877 s on 16 vCPUs (AMD EPYC).", "r²SCAN+rVV10 states of a free atom in the DFT code (1 atoms): 32 s on 8 vCPUs (AMD EPYC).", "r²SCAN+rVV10 relaxation of a bulk metal in the DFT code (2 atoms): 18 s on 8 vCPUs (AMD EPYC).", "RPBE single point of a clean slab, with the search for lower states, in the DFT code (84 atoms): 492 s on 16 vCPUs (AMD EPYC).", "RPBE states of a free atom in the DFT code (1 atoms): 13 s on 8 vCPUs (AMD EPYC).", "RPBE relaxation of a bulk metal in the DFT code (2 atoms): 11 s on 8 vCPUs (AMD EPYC)."]}